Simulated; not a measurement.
{"subject": "Diffusion of P along the Σ9 (221)[1-10] symmetric tilt boundary of Ir (fcc)", "series": ["Solutes and the host's own atoms diffusing along the Σ9 (221)[1-10] symmetric tilt boundary of Ir (fcc), in which the moving element changes", "Diffusion of P along grain boundaries of Ir (fcc), in which the boundary changes", "Diffusion of P along the Σ9 (221)[1-10] symmetric tilt boundary of metals, in which the host changes"], "method": "Plane-wave PAW r²SCAN, at a cutoff of 570 eV, with no spin–orbit coupling, zero-point energy, tunnelling or entropy. The periodic cell has 152 sites and one defect, 9.8 Å from its images. Its size is fixed, as are the atoms at its second boundary, 12.5 Å away. The perfect crystal's cell has 108 sites, and meshes that are about as dense. A learned potential proposed the defect's forms and the hops between them, some of several atoms at once, within about 4.5 Å of the boundary. An optimiser of ours then relaxed on r²SCAN's forces the forms that might be lowest, and the forms and saddles of the lowest routes, aiming at 0.03 eV/Å, on 4 k-points and with a Gaussian smearing of 0.25 eV. Those runs had no spin. It passed by those of the host's hops that the potential, corrected by the case's DFT results, put about 0.3 eV or more under their route's top. For some lesser hop it found only a path that stays under the route's top, and no saddle. Hops in which atoms pass from site to site in a ring round the cell were left out. Each relaxed hop was traced from end to end, in steps that move no atom by more than about 1 Å, so a short one may have no points but its ends and its top. No frequencies were calculated. Each energy is a single point on 28 k-points, with a search for lower electronic states, extrapolated from a smearing of 0.15 eV. There the program solves a few k-points and interpolates to the rest, and the search's trials take a coarser mesh. The other methods are such single points on r²SCAN's deciding structures, on 28 k-points, scaled to their own volume of Ir: PBEsol (330 eV, lengths × 0.9959) and RPBE (330 eV, lengths × 1.011). Lengths, charges and moments are r²SCAN's. A route is a chain of hops that carries P on without end, at least partly along the named direction, and its migration barrier is its highest point over that defect's lowest form. A guest and its vacancy or extra atom travel together, within about half the cell's width, so routes on which they part are left out. Each activation energy counts from the lowest state in its own cell, so where the boundary binds the mover it can have a higher one than the crystal and still carry more. An activation energy adds the cost of forming that defect from the lowest state of P in the same cell, with the host's atoms taken from or given to the perfect crystal.", "known_errors": "In random cases without a gap, a second search, twice as hard and on another potential, changed the easiest direction's value by 0.03 eV on average (2% of the mean value), and by over 0.1 eV in 4 of 32, and the other direction's by 0.02 eV on average (1% of the mean value), and by over 0.1 eV in 3 of 32. In tests, mostly of metals' grain boundaries, a new search in a cell of about twice the area changed the easiest direction's value by 0.15 eV on average (8% of the mean value), and by over 0.1 eV in 7 of 12, and the other direction's by 0.13 eV on average (6% of the mean value), and by over 0.1 eV in 3 of 11. One ordered boundary or interface at 0 K isn't a real one, which is more disordered and has many routes.", "lab_check": "This sort missed its lab check, of activation energies in metals. Differences between guests in one metal were off by 0.41 eV, or 148% of their measured size. Differences between metals' self-diffusion were off by 0.50 eV, or 54% of their measured size. Most guests' measurements are of the triple product, which includes segregation, and were compared with the route's top over the guest in the perfect crystal. The median of three of our higher-energy boundaries stood for a polycrystal. Each was taken in its easiest direction, though a real polycrystal needs the harder ones too.", "clean_boundary": {"method": "r²SCAN", "crystal": "fcc", "sigma": 9, "disorientation_deg": 38.94, "energy_J_m2": 1.286, "excess_volume_A": 0.3, "work_of_separation_J_m2": 4.45, "roomiest_hole_radius_A": 2.12, "roomiest_hole_radius_in_the_bulk_A": 1.92, "repeat_in_coincidence_cells": 1, "found_by": "A search of 1,811 trials on interatomic potentials, ranked by the learned PET-MAD, varied the grains' slide, the boundary's number of atoms and its repeat, at the crystal's composition. r²SCAN relaxed the lowest candidates, and this is the lowest of those that ended soundly, or the simplest that ties with it."}, "in_the_perfect_crystal": [{"defect": "P on a site", "searched": {"PET-MAD": {"starts": 5, "forms": 1}, "r²SCAN": {"forms": 1}}, "forms": [{"form": "A", "P": {"neighbours_A": {"Ir": [2.43, 2.43, 2.43, 2.44]}, "next_atom_beyond_those_A": 2.73, "Voronoi_volume_A3": 14.0, "from_the_nearest_Ir_site_A": 0.44, "Bader_charge_e": 0.17}, "over_the_lowest_form_eV": {"r²SCAN": 0.0}}], "lowest_form_over_the_lowest_state_of_P_here_eV": {"r²SCAN": 0.0, "PBEsol": 0.0, "RPBE": 0.0}}, {"defect": "P in place of Ir, with one Ir vacancy", "searched": {"PET-MAD": {"starts": 20, "forms": 5, "paths": 14}, "r²SCAN": {"forms": 1, "paths": 1}}, "forms": [{"form": "A", "P": {"neighbours_A": {"Ir": [2.29, 2.29, 2.29, 2.29]}, "next_atom_beyond_those_A": 3.05, "Voronoi_volume_A3": 16.6, "from_the_nearest_Ir_site_A": 1.36, "Bader_charge_e": 0.39}, "emptiest_Ir_site_before_it_was_emptied": {"neighbours_A": {"Ir": [2.72, 2.72, 2.72, 2.72, 2.72, 2.72, 2.72, 2.72, 2.72, 2.72, 2.72, 2.72]}, "next_atom_beyond_those_A": 3.84, "Voronoi_volume_A3": 14.2}, "nearest_atom_to_that_site_now_A": 1.36, "P_to_that_A": 1.36, "over_the_lowest_form_eV": {"r²SCAN": 0.0}}], "lowest_form_over_the_lowest_state_of_P_here_eV": {"r²SCAN": 0.58, "PBEsol": 1.0, "RPBE": 0.66}, "main_hops": [{"hop": 1, "between_forms": ["A", "A"], "atoms_that_move_A": [["Ir", 2.6], ["P", 1.36]], "P_at_the_top": {"neighbours_A": {"Ir": [2.22, 2.35, 2.35, 2.35, 2.35]}, "next_atom_beyond_those_A": 2.78, "Voronoi_volume_A3": 12.6, "Bader_charge_e": 0.3}, "top_over_its_two_ends_eV": {"r²SCAN": [1.55, 1.55]}, "top_over_the_lowest_form_eV": {"r²SCAN": 1.55}}], "lowest_route_in_any_direction": {"hops_in_a_repeat": 2, "repeat_A": 2.72, "highest_hop": 1, "migration_barrier_eV": {"r²SCAN": 1.55, "PBEsol": 1.59, "RPBE": 1.4}}}, {"defect": "P as an interstitial, or on a site beside an interstitial Ir atom", "not_calculated": "The learned potential put this defect's forms, and any routes that it found, over 1 eV above another's."}], "at_the_boundary": [{"defect": "P on a site", "searched": {"PET-MAD": {"starts": 23, "forms": 7}, "r²SCAN": {"forms": 2}}, "forms": [{"form": "A", "P": {"height_A": 0.08, "neighbours_A": {"Ir": [2.26, 2.29, 2.29, 2.31, 2.31]}, "next_atom_beyond_those_A": 2.91, "Voronoi_volume_A3": 13.2, "from_the_nearest_Ir_site_A": 0.85, "Bader_charge_e": 0.32}, "host_atoms_well_off_their_sites": 1, "over_the_lowest_form_eV": {"r²SCAN": 0.0}}], "lowest_form_over_the_lowest_state_of_P_here_eV": {"r²SCAN": 0.6, "PBEsol": 0.65, "RPBE": 0.56}}, {"defect": "P in place of Ir, with one Ir vacancy", "searched": {"PET-MAD": {"starts": 176, "forms": 210, "paths": 974}, "r²SCAN": {"forms": 18, "paths": 12, "further_tops_looked_at": 24}}, "forms": [{"form": "A", "P": {"height_A": 0.62, "neighbours_A": {"Ir": [2.29, 2.33, 2.33, 2.39, 2.4]}, "next_atom_beyond_those_A": 3.26, "Voronoi_volume_A3": 16.8, "from_the_nearest_Ir_site_A": 1.66, "Bader_charge_e": 0.3}, "emptiest_Ir_site_before_it_was_emptied": {"height_A": 1.17, "neighbours_A": {"Ir": [2.56, 2.64, 2.64, 2.68, 2.68, 2.68, 2.72, 2.72, 2.76, 2.76]}, "next_atom_beyond_those_A": 3.37, "Voronoi_volume_A3": 15.4}, "nearest_atom_to_that_site_now_A": 1.85, "P_to_that_A": 1.85, "over_the_lowest_form_eV": {"r²SCAN": 0.0}}, {"form": "B", "P": {"height_A": 0.67, "neighbours_A": {"Ir": [2.28, 2.32, 2.32, 2.37]}, "next_atom_beyond_those_A": 2.81, "Voronoi_volume_A3": 17.3, "from_the_nearest_Ir_site_A": 1.47, "Bader_charge_e": 0.26}, "emptiest_Ir_site_before_it_was_emptied": {"height_A": 1.17, "neighbours_A": {"Ir": [2.56, 2.64, 2.64, 2.68, 2.68, 2.68, 2.72, 2.72, 2.76, 2.76]}, "next_atom_beyond_those_A": 3.37, "Voronoi_volume_A3": 15.4}, "nearest_atom_to_that_site_now_A": 1.47, "P_to_that_A": 1.47, "over_the_lowest_form_eV": {"r²SCAN": 0.07}}, {"form": "C", "P": {"height_A": 0.62, "neighbours_A": {"Ir": [2.31, 2.35, 2.38, 2.4, 2.41, 2.47]}, "next_atom_beyond_those_A": 3.3, "Voronoi_volume_A3": 16.1, "from_the_nearest_Ir_site_A": 1.87, "Bader_charge_e": 0.23}, "emptiest_Ir_site_before_it_was_emptied": {"height_A": 1.17, "neighbours_A": {"Ir": [2.56, 2.64, 2.64, 2.68, 2.68, 2.68, 2.72, 2.72, 2.76, 2.76]}, "next_atom_beyond_those_A": 3.37, "Voronoi_volume_A3": 15.4}, "nearest_atom_to_that_site_now_A": 2.21, "P_to_that_A": 2.21, "over_the_lowest_form_eV": {"r²SCAN": 0.11}}, {"form": "D", "P": {"height_A": 0.57, "neighbours_A": {"Ir": [2.28, 2.33, 2.34, 2.43, 2.46]}, "next_atom_beyond_those_A": 2.92, "Voronoi_volume_A3": 15.7, "from_the_nearest_Ir_site_A": 0.79, "Bader_charge_e": 0.27}, "emptiest_Ir_site_before_it_was_emptied": {"height_A": 1.17, "neighbours_A": {"Ir": [2.56, 2.64, 2.64, 2.68, 2.68, 2.68, 2.72, 2.72, 2.76, 2.76]}, "next_atom_beyond_those_A": 3.37, "Voronoi_volume_A3": 15.4}, "nearest_atom_to_that_site_now_A": 1.88, "P_to_that_A": 1.88, "host_atoms_well_off_their_sites": 1, "over_the_lowest_form_eV": {"r²SCAN": 0.26}}, {"form": "E", "P": {"height_A": 0.38, "neighbours_A": {"Ir": [2.26, 2.31, 2.31, 2.34, 2.34]}, "next_atom_beyond_those_A": 3.21, "Voronoi_volume_A3": 15.6, "from_the_nearest_Ir_site_A": 1.45, "Bader_charge_e": 0.32}, "emptiest_Ir_site_before_it_was_emptied": {"height_A": 0.55, "neighbours_A": {"Ir": [2.56, 2.64, 2.64, 2.65, 2.68, 2.68, 2.7, 2.7, 2.72, 2.72]}, "next_atom_beyond_those_A": 3.73, "Voronoi_volume_A3": 14.9}, "nearest_atom_to_that_site_now_A": 1.45, "P_to_that_A": 1.45, "over_the_lowest_form_eV": {"r²SCAN": 0.43}}, {"form": "F", "P": {"height_A": 0.71, "neighbours_A": {"Ir": [2.31, 2.41, 2.45, 2.46, 2.47, 2.49, 2.61]}, "next_atom_beyond_those_A": 2.92, "Voronoi_volume_A3": 14.3, "from_the_nearest_Ir_site_A": 0.36, "Bader_charge_e": 0.16}, "emptiest_Ir_site_before_it_was_emptied": {"height_A": 2.4, "neighbours_A": {"Ir": [2.69, 2.69, 2.7, 2.7, 2.7, 2.7, 2.72, 2.72, 2.72, 2.72, 2.73]}, "next_atom_beyond_those_A": 3.81, "Voronoi_volume_A3": 15.1}, "nearest_atom_to_that_site_now_A": 2.63, "P_to_that_A": 2.8, "over_the_lowest_form_eV": {"r²SCAN": 0.97}}, {"form": "G", "P": {"height_A": 0.51, "neighbours_A": {"Ir": [2.32, 2.34, 2.47, 2.5, 2.51, 2.61, 2.73, 2.8, 2.83]}, "next_atom_beyond_those_A": 3.46, "Voronoi_volume_A3": 13.7, "from_the_nearest_Ir_site_A": 0.3, "Bader_charge_e": 0.16}, "emptiest_Ir_site_before_it_was_emptied": {"height_A": 0.55, "neighbours_A": {"Ir": [2.56, 2.64, 2.64, 2.65, 2.68, 2.68, 2.7, 2.7, 2.72, 2.72]}, "next_atom_beyond_those_A": 3.73, "Voronoi_volume_A3": 14.9}, "nearest_atom_to_that_site_now_A": 2.14, "P_to_that_A": 3.0, "over_the_lowest_form_eV": {"r²SCAN": 0.98}}], "lowest_form_over_the_lowest_state_of_P_here_eV": {"r²SCAN": 1.39, "PBEsol": 1.71, "RPBE": 1.36}, "main_hops": [{"hop": 1, "between_forms": ["E", "F"], "atoms_that_move_A": [["Ir", 2.75], ["P", 1.79]], "P_at_the_top": {"height_A": 0.79, "neighbours_A": {"Ir": [2.32, 2.34, 2.36, 2.43, 2.48, 2.62, 2.7]}, "next_atom_beyond_those_A": 2.95, "Voronoi_volume_A3": 13.9, "Bader_charge_e": 0.23}, "top_over_its_two_ends_eV": {"r²SCAN": [1.09, 0.55]}, "top_over_the_lowest_form_eV": {"r²SCAN": 1.52}}, {"hop": 2, "between_forms": ["G", "D"], "atoms_that_move_A": [["Ir", 2.08], ["Ir", 1.07], ["P", 1.05]], "P_at_the_top": {"height_A": 0.45, "neighbours_A": {"Ir": [2.25, 2.31, 2.37, 2.38, 2.45, 2.6]}, "next_atom_beyond_those_A": 2.86, "Voronoi_volume_A3": 13.3, "Bader_charge_e": 0.26}, "top_over_its_two_ends_eV": {"r²SCAN": [0.68, 1.4]}, "top_over_the_lowest_form_eV": {"r²SCAN": 1.66}}], "lowest_route_along_[1-10]": {"hops_in_a_repeat": 8, "repeat_A": {"[1-10]": 2.72, "[11-4]": 0.0}, "highest_hop": 1, "migration_barrier_eV": {"r²SCAN": 1.52, "PBEsol": 1.33, "RPBE": 1.33}}, "lowest_route_along_[11-4]": {"hops_in_a_repeat": 20, "repeat_A": {"[1-10]": 2.72, "[11-4]": 8.16}, "highest_hop": 2, "migration_barrier_eV": {"r²SCAN": 1.66, "PBEsol": 1.49, "RPBE": 1.42}}}, {"defect": "P as an interstitial, or on a site beside an interstitial Ir atom", "searched": {"PET-MAD": {"starts": 140, "forms": 27, "paths": 418}, "r²SCAN": {"forms": 5, "paths": 3, "further_tops_looked_at": 1}}, "forms": [{"form": "A", "P": {"height_A": 0.46, "neighbours_A": {"Ir": [2.2, 2.26, 2.26, 2.32, 2.43, 2.43, 2.64, 2.64]}, "next_atom_beyond_those_A": 3.44, "Voronoi_volume_A3": 11.7, "from_the_nearest_Ir_site_A": 2.08, "Bader_charge_e": 0.34}, "over_the_lowest_form_eV": {"r²SCAN": 0.0}}, {"form": "B", "P": {"height_A": 0.86, "neighbours_A": {"Ir": [2.17, 2.17, 2.23, 2.24, 2.24]}, "next_atom_beyond_those_A": 2.98, "Voronoi_volume_A3": 12.7, "from_the_nearest_Ir_site_A": 1.92, "Bader_charge_e": 0.59}, "over_the_lowest_form_eV": {"r²SCAN": 0.63}}, {"form": "C", "P": {"height_A": 1.98, "neighbours_A": {"Ir": [2.16, 2.24, 2.24, 2.26, 2.26]}, "next_atom_beyond_those_A": 2.67, "Voronoi_volume_A3": 11.7, "from_the_nearest_Ir_site_A": 1.3, "Bader_charge_e": 0.55}, "host_atoms_well_off_their_sites": 1, "over_the_lowest_form_eV": {"r²SCAN": 2.29}}], "lowest_form_over_the_lowest_state_of_P_here_eV": {"r²SCAN": 0.0, "PBEsol": 0.0, "RPBE": 0.0}, "main_hops": [{"hop": 1, "between_forms": ["A", "B"], "atoms_that_move_A": [["P", 1.44]], "P_at_the_top": {"height_A": 0.73, "neighbours_A": {"Ir": [2.16, 2.17, 2.18, 2.28, 2.58, 2.59]}, "next_atom_beyond_those_A": 2.97, "Voronoi_volume_A3": 12.4, "Bader_charge_e": 0.5}, "top_over_its_two_ends_eV": {"r²SCAN": [0.83, 0.2]}, "top_over_the_lowest_form_eV": {"r²SCAN": 0.83}}, {"hop": 2, "between_forms": ["C", "A"], "atoms_that_move_A": [["P", 3.41], ["Ir", 0.95]], "P_at_the_top": {"height_A": 1.15, "neighbours_A": {"Ir": [2.22, 2.22, 2.23, 2.3]}, "next_atom_beyond_those_A": 2.84, "Voronoi_volume_A3": 15.0, "Bader_charge_e": 0.4}, "top_over_its_two_ends_eV": {"r²SCAN": [1.72, 4.01]}, "top_over_the_lowest_form_eV": {"r²SCAN": 4.01}}], "lowest_route_along_[1-10]": {"hops_in_a_repeat": 2, "repeat_A": {"[1-10]": 2.72, "[11-4]": 0.0}, "highest_hop": 1, "migration_barrier_eV": {"r²SCAN": 0.83, "PBEsol": 0.86, "RPBE": 0.74}}, "lowest_route_along_[11-4]": {"hops_in_a_repeat": 8, "repeat_A": {"[1-10]": 2.72, "[11-4]": 8.16}, "highest_hop": 2, "migration_barrier_eV": {"r²SCAN": 4.01, "PBEsol": 4.23, "RPBE": 3.68}}}], "result": {"in the perfect crystal": {"carried_in_r²SCAN_by": "P in place of Ir, with one Ir vacancy", "activation_energy_eV": {"r²SCAN": 2.13, "PBEsol": 2.59, "RPBE": 2.06}}, "along [1-10]": {"carried_in_r²SCAN_by": "P as an interstitial, or on a site beside an interstitial Ir atom", "activation_energy_eV": {"r²SCAN": 0.83, "PBEsol": 0.86, "RPBE": 0.74}}, "along [11-4]": {"carried_in_r²SCAN_by": "P in place of Ir, with one Ir vacancy", "activation_energy_eV": {"r²SCAN": 3.04, "PBEsol": 3.2, "RPBE": 2.77}}, "segregation_energy_eV_negative_if_bound": {"r²SCAN": -2.12, "PBEsol": -2.01, "RPBE": -1.92}, "easiest_top_over_the_lowest_state_in_the_perfect_crystal_eV": {"r²SCAN": -1.29, "PBEsol": -1.15, "RPBE": -1.17}, "easiest_direction_less_the_perfect_crystal_eV": {"r²SCAN": -1.3, "PBEsol": -1.73, "RPBE": -1.31}, "agreement": "The methods agree on the sign. In r²SCAN, PBEsol and RPBE the activation energy is lower along the boundary. They span 0.43 eV, or 25% of the largest.", "with_the_segregation_energy_counted": {"about": "That difference plus the segregation energy is the change in the activation energy of the flux of P, while it's dilute and in equilibrium with the perfect crystal. A strongly bound one soon fills its sites, and then gains less.", "easiest_direction_less_the_perfect_crystal_eV": {"r²SCAN": -3.41, "PBEsol": -3.74, "RPBE": -3.23}, "agreement": "The methods agree on the sign. In r²SCAN, PBEsol and RPBE that flux has a lower activation energy along the boundary. They span 0.51 eV, or 14% of the largest."}, "log10_rates": {"about": "The common logarithm of (kT/h) exp(−E/kT), per second, with that activation energy as E. The prefactor is assumed, and entropies and correlation are left out, so it may be off by a few powers of ten.", "at_100_C": {"easiest direction": {"r²SCAN": 1.7, "PBEsol": 1.3, "RPBE": 2.9, "spread": 1.6}, "perfect crystal": {"r²SCAN": -15.9, "PBEsol": -22.1, "RPBE": -14.9, "spread": 7.2}}, "at_400_C": {"easiest direction": {"r²SCAN": 6.9, "PBEsol": 6.7, "RPBE": 7.6, "spread": 0.9}, "perfect crystal": {"r²SCAN": -2.8, "PBEsol": -6.2, "RPBE": -2.3, "spread": 3.9}}}}, "structures": {"of": "P as an interstitial, or on a site beside an interstitial Ir atom, at the boundary, relaxed in r²SCAN", "cell_A": [[5.4376, 8.1564, 0.0], [-5.4376, 8.1564, 0.0], [0.0, 0.0, 24.9579]], "boundary_at_z_A": 12.48, "symbols": "Ir Ir Ir Ir Ir Ir Ir Ir Ir Ir Ir Ir Ir Ir Ir Ir Ir Ir Ir Ir Ir Ir Ir Ir Ir Ir Ir Ir Ir Ir Ir Ir Ir Ir Ir Ir Ir Ir Ir Ir Ir Ir Ir Ir Ir Ir Ir Ir Ir Ir Ir Ir Ir Ir Ir Ir Ir Ir Ir Ir Ir Ir Ir Ir Ir Ir Ir Ir Ir Ir Ir Ir Ir Ir Ir Ir Ir Ir Ir Ir Ir Ir Ir Ir Ir Ir Ir Ir Ir Ir Ir Ir Ir Ir Ir Ir Ir Ir Ir Ir Ir Ir Ir Ir Ir Ir Ir Ir Ir Ir Ir Ir Ir Ir Ir Ir Ir Ir Ir Ir Ir Ir Ir Ir Ir Ir Ir Ir Ir Ir Ir Ir Ir Ir Ir Ir Ir Ir Ir Ir Ir Ir Ir Ir Ir Ir Ir Ir Ir Ir Ir Ir P", "lowest_form_A": [[-0.68, 14.33, 0.55], [-2.04, 8.36, 1.16], [-0.68, 10.69, 1.72], [-2.04, 14.77, 23.24], [-0.68, 12.43, 23.79], [-2.04, 10.25, 24.41], [2.04, 6.18, 0.55], [0.68, 0.2, 1.16], [2.04, 2.53, 1.72], [0.68, 6.61, 23.24], [2.04, 4.28, 23.79], [0.68, 2.1, 24.41], [2.04, 14.33, 0.55], [0.68, 8.36, 1.16], [2.04, 10.69, 1.72], [0.68, 14.77, 23.24], [2.04, 12.43, 23.79], [0.68, 10.25, 24.41], [4.76, 14.33, 0.55], [3.4, 8.36, 1.16], [4.76, 10.69, 1.72], [3.4, 14.77, 23.24], [4.76, 12.43, 23.79], [3.4, 10.25, 24.41], [-2.04, 12.91, 2.39], [-0.68, 15.18, 3.05], [-2.04, 9.29, 3.66], [-0.68, 11.55, 4.29], [-2.04, 13.81, 4.95], [-0.68, 16.1, 5.59], [-2.04, 10.18, 6.22], [-0.68, 12.44, 6.86], [-2.04, 14.72, 7.48], [-0.68, 8.82, 8.13], [-2.05, 11.08, 8.76], [-0.68, 13.36, 9.4], [-2.01, 15.61, 10.04], [-0.71, 9.74, 10.71], [-2.04, 12.01, 11.27], [-0.69, 14.21, 11.94], [-2.06, 10.16, 13.05], [-0.67, 16.12, 13.66], [-2.04, 13.79, 14.23], [-0.69, 11.56, 14.91], [-2.04, 9.3, 15.57], [-0.68, 15.18, 16.18], [-2.04, 12.92, 16.81], [-0.68, 10.66, 17.48], [-2.04, 8.37, 18.11], [-0.68, 14.28, 18.73], [-2.04, 12.03, 19.38], [-0.68, 9.75, 20.0], [-2.04, 15.64, 20.67], [-0.68, 13.38, 21.29], [-2.04, 11.1, 21.91], [-0.68, 8.84, 22.56], [0.68, 4.75, 2.39], [2.04, 7.02, 3.04], [0.68, 1.14, 3.67], [2.04, 3.39, 4.29], [0.68, 5.64, 4.93], [2.04, 7.94, 5.58], [0.68, 2.03, 6.22], [2.04, 4.28, 6.84], [0.68, 6.54, 7.42], [2.04, 0.67, 8.16], [0.68, 2.92, 8.78], [2.04, 5.19, 9.38], [0.68, 7.41, 9.97], [2.04, 1.53, 10.75], [0.68, 3.85, 11.28], [2.06, 6.0, 11.94], [0.68, 1.99, 13.03], [2.11, 7.93, 13.74], [0.68, 5.62, 14.24], [2.04, 3.4, 14.9], [0.68, 1.14, 15.56], [2.03, 7.01, 16.22], [0.68, 4.76, 16.81], [2.03, 2.5, 17.48], [0.68, 0.21, 18.1], [2.04, 6.12, 18.75], [0.68, 3.88, 19.38], [2.04, 1.59, 20.0], [0.68, 7.48, 20.67], [2.04, 5.22, 21.3], [0.68, 2.95, 21.91], [2.04, 0.68, 22.56], [0.68, 12.91, 2.4], [2.04, 15.18, 3.05], [0.68, 9.29, 3.67], [2.04, 11.55, 4.29], [0.68, 13.82, 4.96], [2.04, 16.1, 5.59], [0.68, 10.19, 6.22], [2.04, 12.44, 6.86], [0.68, 14.72, 7.48], [2.04, 8.82, 8.13], [0.68, 11.09, 8.76], [2.04, 13.36, 9.4], [0.68, 15.62, 10.07], [2.07, 9.74, 10.7], [0.68, 12.07, 11.28], [2.04, 14.21, 11.94], [0.68, 10.31, 13.06], [2.03, 16.12, 13.66], [0.68, 13.79, 14.22], [2.05, 11.56, 14.92], [0.68, 9.3, 15.6], [2.04, 15.18, 16.18], [0.68, 12.93, 16.81], [2.04, 10.65, 17.48], [0.68, 8.36, 18.11], [2.04, 14.28, 18.73], [0.68, 12.03, 19.37], [2.04, 9.75, 20.0], [0.68, 15.64, 20.66], [2.04, 13.38, 21.29], [0.68, 11.1, 21.91], [2.04, 8.84, 22.56], [3.4, 12.91, 2.39], [4.76, 15.18, 3.04], [3.4, 9.29, 3.66], [4.76, 11.54, 4.29], [3.4, 13.81, 4.96], [4.76, 16.1, 5.58], [3.4, 10.18, 6.22], [4.76, 12.43, 6.84], [3.4, 14.72, 7.48], [4.76, 8.83, 8.16], [3.41, 11.08, 8.76], [4.75, 13.35, 9.38], [3.37, 15.61, 10.04], [4.76, 9.68, 10.75], [3.4, 12.01, 11.27], [4.73, 14.15, 11.94], [3.42, 10.16, 13.05], [4.69, 16.08, 13.74], [3.4, 13.79, 14.23], [4.76, 11.56, 14.91], [3.4, 9.3, 15.57], [4.76, 15.17, 16.22], [3.4, 12.92, 16.81], [4.76, 10.66, 17.48], [3.4, 8.36, 18.11], [4.76, 14.27, 18.76], [3.4, 12.03, 19.37], [4.76, 9.74, 20.0], [3.4, 15.64, 20.67], [4.76, 13.38, 21.3], [3.4, 11.1, 21.91], [4.76, 8.84, 22.56], [0.68, 8.24, 12.02]], "top_of_the_easiest_route_A": [[-0.68, 14.33, 0.55], [-2.04, 8.36, 1.16], [-0.68, 10.69, 1.72], [-2.04, 14.77, 23.24], [-0.68, 12.43, 23.79], [-2.04, 10.25, 24.41], [2.04, 6.18, 0.55], [0.68, 0.2, 1.16], [2.04, 2.53, 1.72], [0.68, 6.61, 23.24], [2.04, 4.28, 23.79], [0.68, 2.1, 24.41], [2.04, 14.33, 0.55], [0.68, 8.36, 1.16], [2.04, 10.69, 1.72], [0.68, 14.77, 23.24], [2.04, 12.43, 23.79], [0.68, 10.25, 24.41], [4.76, 14.33, 0.55], [3.4, 8.36, 1.16], [4.76, 10.69, 1.72], [3.4, 14.77, 23.24], [4.76, 12.43, 23.79], [3.4, 10.25, 24.41], [-2.03, 12.91, 2.39], [-0.68, 15.18, 3.05], [-2.04, 9.3, 3.67], [-0.67, 11.55, 4.29], [-2.03, 13.82, 4.96], [-0.67, 16.11, 5.59], [-2.03, 10.2, 6.22], [-0.67, 12.45, 6.85], [-2.02, 14.72, 7.48], [-0.67, 8.84, 8.11], [-2.06, 11.12, 8.74], [-0.67, 13.37, 9.41], [-1.99, 15.63, 10.06], [-0.71, 9.9, 10.64], [-2.05, 12.06, 11.3], [-0.68, 14.22, 11.93], [-2.08, 10.17, 13.05], [-0.7, 16.11, 13.66], [-2.05, 13.78, 14.22], [-0.69, 11.54, 14.9], [-2.07, 9.3, 15.59], [-0.69, 15.17, 16.18], [-2.05, 12.91, 16.8], [-0.69, 10.64, 17.48], [-2.05, 8.35, 18.11], [-0.69, 14.27, 18.73], [-2.05, 12.02, 19.37], [-0.69, 9.74, 20.0], [-2.04, 15.63, 20.66], [-0.68, 13.37, 21.29], [-2.04, 11.1, 21.91], [-0.68, 8.84, 22.57], [0.68, 4.76, 2.38], [2.04, 7.02, 3.04], [0.68, 1.14, 3.67], [2.04, 3.39, 4.29], [0.68, 5.66, 4.92], [2.05, 7.95, 5.58], [0.69, 2.03, 6.22], [2.03, 4.3, 6.83], [0.68, 6.55, 7.43], [2.06, 0.67, 8.17], [0.69, 2.93, 8.77], [2.05, 5.2, 9.39], [0.82, 7.43, 9.94], [2.02, 1.56, 10.74], [0.69, 3.84, 11.28], [2.04, 6.03, 11.94], [0.66, 1.97, 13.03], [2.04, 7.93, 13.69], [0.69, 5.61, 14.27], [2.03, 3.38, 14.9], [0.66, 1.13, 15.56], [2.03, 7.01, 16.19], [0.67, 4.74, 16.81], [2.02, 2.49, 17.49], [0.67, 0.2, 18.1], [2.03, 6.11, 18.74], [0.67, 3.86, 19.38], [2.03, 1.58, 20.0], [0.68, 7.47, 20.67], [2.04, 5.22, 21.29], [0.68, 2.94, 21.92], [2.04, 0.68, 22.56], [0.68, 12.92, 2.4], [2.04, 15.18, 3.05], [0.69, 9.3, 3.66], [2.05, 11.55, 4.29], [0.69, 13.82, 4.96], [2.05, 16.11, 5.59], [0.69, 10.2, 6.22], [2.05, 12.45, 6.85], [0.69, 14.73, 7.49], [2.06, 8.84, 8.13], [0.7, 11.12, 8.75], [2.06, 13.39, 9.41], [0.7, 15.63, 10.08], [2.08, 9.72, 10.7], [0.7, 12.06, 11.29], [2.05, 14.2, 11.95], [0.68, 10.17, 13.03], [2.01, 16.11, 13.68], [0.66, 13.78, 14.22], [2.02, 11.54, 14.9], [0.67, 9.29, 15.59], [2.02, 15.16, 16.19], [0.67, 12.91, 16.8], [2.03, 10.64, 17.48], [0.67, 8.35, 18.11], [2.03, 14.26, 18.74], [0.67, 12.02, 19.37], [2.03, 9.74, 20.0], [0.67, 15.63, 20.67], [2.03, 13.37, 21.29], [0.68, 11.1, 21.91], [2.04, 8.83, 22.56], [3.4, 12.92, 2.39], [4.76, 15.18, 3.04], [3.41, 9.3, 3.66], [4.76, 11.55, 4.28], [3.41, 13.82, 4.95], [4.77, 16.11, 5.58], [3.41, 10.19, 6.22], [4.76, 12.44, 6.85], [3.41, 14.72, 7.48], [4.78, 8.83, 8.16], [3.41, 11.09, 8.76], [4.77, 13.34, 9.39], [3.4, 15.62, 10.06], [4.76, 9.69, 10.75], [3.38, 11.99, 11.26], [4.73, 14.05, 12.05], [3.39, 10.12, 13.03], [4.69, 16.08, 13.83], [3.37, 13.77, 14.27], [4.74, 11.54, 14.9], [3.38, 9.28, 15.56], [4.75, 15.13, 16.26], [3.38, 12.9, 16.82], [4.74, 10.64, 17.48], [3.39, 8.36, 18.1], [4.75, 14.26, 18.77], [3.39, 12.02, 19.38], [4.75, 9.74, 20.0], [3.39, 15.63, 20.67], [4.75, 13.37, 21.3], [3.4, 11.1, 21.92], [4.76, 8.83, 22.56], [-0.2, 8.1, 11.75]]}, "run_times": ["search for forms and paths on the learned potential PET-MAD, 19 runs (107 to 153 atoms): 2 to 1,238 s each on 8 vCPUs (AMD EPYC, Intel Xeon).", "search for forms and paths on the learned potential PET-MAD, 2 runs (151 to 153 atoms): 4,915 to 7,330 s each on 16 vCPUs (AMD EPYC).", "force constants on the learned potential PET-MAD, from which DFT's optimiser starts, 14 runs (151 to 153 atoms): 48 to 219 s each on 8 vCPUs (AMD EPYC, Intel Xeon).", "r²SCAN relaxations of forms, paths and saddles in the DFT code, 19 runs (151 to 153 atoms): 19 to 141 s each on one H100.", "r²SCAN single point, with a search for lower electronic states, in the DFT code, 16 runs (108 to 153 atoms): 42 to 65 s each on one H100.", "PBEsol stresses of the perfect crystal, for its lattice, in the DFT code (1 atoms): 5 s on 16 vCPUs (AMD EPYC).", "PBEsol single point, with a search for lower electronic states, in the DFT code, 7 runs (151 to 153 atoms): 22 to 31 s each on one H100.", "RPBE stresses of the perfect crystal, for its lattice, in the DFT code (1 atoms): 5 s on 16 vCPUs (AMD EPYC).", "RPBE single point, with a search for lower electronic states, in the DFT code, 7 runs (151 to 153 atoms): 24 to 37 s each on one H100.", "r²SCAN single point, with a search for lower electronic states, in the DFT code, 2 runs (108 to 152 atoms): 49 to 52 s each on one H200.", "PBEsol single point, with a search for lower electronic states, in the DFT code (152 atoms): 20 s on one H200.", "RPBE single point, with a search for lower electronic states, in the DFT code (152 atoms): 25 s on one H200.", "r²SCAN relaxations of forms, paths and saddles in the DFT code, 3 runs (107 to 108 atoms): 422 to 1,919 s each on 8 vCPUs (Intel Xeon).", "PBEsol single point, with a search for lower electronic states, in the DFT code, 4 runs (107 to 108 atoms): 141 to 269 s each on 8 vCPUs (AMD EPYC, AMD EPYC 9755).", "RPBE single point, with a search for lower electronic states, in the DFT code, 4 runs (107 to 108 atoms): 148 to 576 s each on 8 vCPUs (AMD EPYC, Intel Xeon).", "r²SCAN single point, with a search for lower electronic states, in the DFT code, 2 runs (107 atoms): 363 to 620 s each on 16 vCPUs (AMD EPYC)."]}